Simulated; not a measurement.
{"formula": "Ti2GaAl3", "space_group": "Cmmm", "property": "plasma frequency and Fermi velocity", "method": {"name": "r²SCAN", "program": "The DFT code and BoltzTraP2 26.3.1", "known_error": "In our tests on 28 metals, its plasma frequencies missed the measured ones by 13% in the median and were mostly too high, most of all in the magnets Fe and FeSn, at 1.7 and 2.6 times the measured."}, "notes": ["BoltzTraP2 interpolated the bands from 2508 irreducible k-points. The sums over the Fermi surface are at 300 K, without spin–orbit coupling. The plasma frequency is Drude's, unscreened. All electrons are taken to have one mean free path λ, which isn't calculated. Correlations that make electrons heavier are left out."], "values": {"plasma_frequency_eV": 3.59, "rms_fermi_velocity_1e5_m_per_s": 4.5, "resistivity_times_mean_free_path_1e-16_ohm_m2": 18.4, "lowest_plasma_frequency_eV": 3.01, "highest_plasma_frequency_eV": 4.1, "resistivity_times_mean_free_path_along_best_axis_1e-16_ohm_m2": 13.8, "resistivity_times_mean_free_path_along_worst_axis_1e-16_ohm_m2": 25.3}, "structure": {"cell": {"a": 3.877, "b": 12.133, "c": 3.987}, "sites": [["Ti", "4i", 0, 0.3451, 0], ["Ga", "2a", 0, 0, 0], ["Al", "2c", 0.5, 0, 0.5], ["Al", "4j", 0, 0.1743, 0.5]], "relaxed_in": "r²SCAN", "starting_structure": "a guess, made by putting other elements into another crystal's structure, and relaxing or resizing it with learned potentials"}, "ground_state": {"method": "r²SCAN", "program": "dft", "energy_above_hull_meV_per_atom": 1, "magnetic_order": "none"}, "notes_on_the_results": {"notes": ["The plasma frequency is 4.10 eV along a, 3.58 along b and 3.01 along c, with a root mean square of 3.59. On their own k-mesh, these sums have 0.38 states per eV and atom at the Fermi level.", "The resistivity times λ is 13.8 × 10⁻¹⁶ Ω m² along a, 19.5 along b and 25.3 along c, with a harmonic mean of 18.4."]}, "run_times": {"this_property": ["r²SCAN single point with band energies, 4 runs (6 atoms, 480 k-points): from 13 s (bands at 149 k-points) to 19 s (bands at 320 k-points) on 4 vCPUs (AMD EPYC), summing to 66 s.", "r²SCAN single point with band energies, 3 runs (6 atoms, 480 k-points): from 8 s (bands at 369 k-points) to 20 s (bands at 2,508 k-points) on 16 vCPUs (AMD EPYC), summing to 38 s.", "BoltzTraP2, band interpolation and Boltzmann transport, 4 runs (6 atoms, 4 bands): from 5 s (149 irreducible k-points) to 38 s (2,508 irreducible k-points) on 4 vCPUs (AMD EPYC), summing to 56 s.", "Together these used 18 vCPU-minutes."]}}